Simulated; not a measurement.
{"material": "Cmcm SrSn(001) on P2₁2₁2₁ Rb₂S₅(001)", "family": "metals on semiconductors and insulators", "design": {"substrate": "Rb2S5", "film": "SrSn", "fit": 1}, "method": "One abrupt interface between two stoichiometric slabs in vacuum, at 0 K, with the film strained to the substrate. Indices are on the axes of each space group's standard setting. Each crystal was relaxed beforehand in r²SCAN+rVV10 in VASP. The learned potential PET-MAD ranked its faces and endings, and with D3 chose the arrangement, and but for magnetic metals and some other magnets set the film's thinning and inner displacements and each slab's far face, which DFT holds as they are. r²SCAN+rVV10 in our DFT code (PAW, 480 eV, dipole correction) relaxed up to 6 Å on each side of the interface, and the same atoms of each slab alone, for up to three pairs of endings. The values are those of the pair with the highest work of separation less the cost of its two cuts, which is the potential's less what the bare slabs gain in DFT. Band edges are those of the unstrained bulk crystals in HSE06, plus any spin–orbit shift from r²SCAN in VASP, lined up by the atoms' potentials in each slab's middle, and followed to the interface along any field there.", "check_against_measurements": {"summary": "The barriers were compared with published measurements on 249 pairs, whatever face was measured and with a pair's two barriers related by its measured gap, and were 0.45 eV off for electrons and 0.53 for holes (root mean square), with the largest misses on wide gaps. Their differences between two substrates under one metal beat predicting none, though for electrons only narrowly without the gaps of over 5 eV, but those between two metals on one substrate didn't: they were 0.44 eV off against 0.38, though 70% of those measured at 0.2 eV or more had the right sign. The works were compared with those of 62 pairs, mostly from liquid drops on ceramics or glass and then raised by 28% (the median by which the solid metals' calculated surface energies exceed their liquids' measured surface tensions), and were 0.76 J/m² too high on average, most of all on nitrides, SiC and diamond, and their differences were worse than predicting none (1.04 against 0.54 J/m²). The dipole is unchecked. Where two metals' barriers were calculated to differ by 0.65 eV or more, the measured difference was typically a third of that, so a ranking of metals is the calculation's, and may not hold in real contacts. The 25 electron barriers that were calculated at 0.6 eV or less, with 1.5 eV or more for holes, were 0.5 eV too low on average. About a fifth of the library was added after this comparison: most of its magnets, ordered alloys and semimetals, every crystal of over 24 atoms, and those with Pr, Nd or a noble gas. Eleven electron barriers with those metals, seven of them Cr's, were then 0.77 eV off, or 0.43 without Cr on BN, which was 2.2 eV too low. Three more were stopped unfinished.", "properties": {"electron barrier": {"bar": "missed, with an error in a change of substrate of 0.63 eV, against a bar of 0.40 and 1.31 for predicting no change", "least_change_taken_as_resolved": "0.65 eV"}, "hole barrier": {"bar": "missed, with an error in a change of substrate of 0.80 eV, against a bar of 0.40 and 1.71 for predicting no change", "least_change_taken_as_resolved": "0.8 eV"}}, "failed": {"a barrier's change between two metals on one substrate": "an error of 0.44 eV, against a bar of 0.40 and 0.38 for predicting no change", "work of separation": "an error in a change of 1.04 J/m², against a bar of 0.45 and 0.54 for predicting no change"}}, "known_limit": "Against measurements of liquid metals on crystals with a gap, this method's works of separation did worse than predicting no change. They are those of ideal, clean faces, and can be many times the measured ones, above all on diamond, SiC and nitrides.", "warnings": ["Only those faces of Rb₂S₅ that have small cells were tried, so it may have one of lower energy.", "Nothing tests how far the two crystals would react in time, or whether this interface could be grown. Other faces, endings or oxygen contents can give very different values."], "caution": "Some of these results are doubtful; see the notes after them.", "substrate": {"formula": "Rb2S5", "space_group": "P2_12_12_1", "lattice_lengths_A": [6.56, 6.819, 17.492], "face": "(001)", "cells_in_the_ending": 1, "outer_planes_before_relaxing": "S, RbS₂ at 0.7 Å, S at 1.2 Å, RbS at 3.1 Å", "on_the_relaxed_bare_face": "each element's outermost atom lies at a depth of 0.0 Å for S and 0.5 Å for Rb", "hse06_gap_eV": 2.76, "r2scan_rvv10_gap_without_spin_orbit_coupling_eV": 1.99, "spin_orbit_coupling_included": true, "bare_ionisation_energy_eV": 5.16, "bare_electron_affinity_eV": 2.4}, "film": {"formula": "SrSn", "space_group": "Cmcm", "lattice_lengths_A": [5.071, 12.067, 4.5], "face": "(001)", "cells_in_the_ending": 1, "outer_planes_before_relaxing": "SrSn, SrSn at 2.2 Å", "on_the_relaxed_bare_face": "each element's outermost atom lies at a depth of 0.0 Å for Sr and 0.1 Å for Sn", "note": "The lattice lengths are the unstrained crystal's, and the bare levels the strained film's.", "bare_work_function_eV": 3.42}, "fit": "3 cells of SrSn(001) on 2 of Rb₂S₅(001), with [1-10] along [100], in 89.5 Å² and 120 atoms; the film is strained by +1.5% and −4.0% in the plane and +1.1% along its normal", "values": {"electron_barrier_eV": 0.96, "hole_barrier_eV": 1.8, "work_of_separation_J_per_m2": 1.57, "shortest_distance_across_A": 2.48, "interface_dipole_eV": 0.06}, "standard_errors": {}, "definitions": {"electron_barrier_eV": "The substrate's conduction edge less the Fermi level.", "hole_barrier_eV": "The Fermi level less the substrate's valence edge.", "work_of_separation_J_per_m2": "The energy to part the interface into two relaxed slabs, with the film still strained.", "shortest_distance_across_A": "The shortest distance between an atom of the substrate and one of the film.", "interface_dipole_eV": "How far joining raises the film's levels against the substrate's, from where a common vacuum level puts them."}, "search": ["the learned potential PET-MAD, with D3's dispersion, relaxed 32 placings, and has a work of separation of 1.66 J/m² for this one", "Rb₂S₅ ends, before relaxing and in one cell of its face, in S, RbS₂ at 0.7 Å, S at 1.2 Å, RbS at 3.1 Å", "SrSn ends, before relaxing and in one cell of its face, in SrSn, SrSn at 2.2 Å"], "other_endings": [], "bonding": "shortest distance across 2.48 Å (Sn–S, the film's atom first); contacts within 1.17 times their covalent radii and 0.7 Å of both atoms' shortest: Sn–S 5.6 per nm² at 2.48–2.64 Å, Sr–S 15.6 per nm² at 2.84–3.23 Å", "structure": {"cell_A": [[6.56, 0.0, 0.0], [0.0, 13.638, 0.0], [0.0, 0.0, 51.84]], "symbols": "S Rb S S S S Rb Rb S S S S Rb S S Rb S S S S Rb Rb S S S S Rb S S Rb S S S S Rb Rb S S S S Rb S S Rb S S S S Rb Rb S S S S Rb S S Rb S S S S Rb Rb S S S S Rb S S Rb S S S S Rb Rb S S S S Rb S Sr Sn Sr Sn Sr Sn Sr Sn Sr Sn Sr Sn Sr Sn Sr Sn Sr Sn Sr Sn Sr Sn Sr Sn Sr Sn Sr Sn Sr Sn Sr Sn Sr Sn Sr Sn", "substrate_atoms": 84, "positions_from_the_learned_potential_A": [[6.14, 2.66, 6.79], [2.84, 5.05, 7.35], [2.95, 1.65, 7.37], [4.92, 1.19, 7.59], [6.14, 4.34, 8.06], [0.66, 4.0, 9.77], [0.78, 0.57, 9.93], [4.06, 2.84, 10.45], [3.9, 6.25, 10.65], [2.83, 5.95, 12.38], [1.69, 2.27, 12.83], [6.28, 1.7, 12.92], [6.06, 5.13, 13.05], [2.92, 0.79, 13.62], [3.64, 4.2, 15.53], [0.5, 1.72, 16.1], [0.28, 5.11, 16.23], [4.87, 5.68, 16.32], [3.73, 2.54, 16.78], [2.68, 2.86, 18.5], [2.5, 6.27, 18.69], [5.78, 3.96, 19.2], [5.96, 0.55, 19.4], [0.45, 0.87, 21.12], [1.59, 4.55, 21.57], [3.56, 5.11, 21.67], [3.78, 1.69, 21.8], [0.36, 6.03, 22.37], [6.2, 2.62, 24.28], [2.78, 5.1, 24.85], [3.0, 1.7, 24.98], [4.97, 1.14, 25.07], [6.11, 4.28, 25.52], [0.7, 4.08, 27.24], [0.87, 0.62, 27.39], [4.1, 2.92, 27.93], [4.24, 5.92, 29.77], [4.61, 5.51, 31.79], [2.74, 2.17, 30.78], [0.78, 1.68, 31.3], [1.03, 4.95, 30.4], [5.2, 0.18, 33.09], [6.14, 9.48, 6.79], [2.84, 11.87, 7.35], [2.95, 8.46, 7.37], [4.92, 8.01, 7.59], [6.14, 11.16, 8.06], [0.66, 10.82, 9.77], [0.78, 7.39, 9.93], [4.06, 9.66, 10.45], [3.9, 13.07, 10.65], [2.83, 12.77, 12.38], [1.69, 9.09, 12.83], [6.28, 8.52, 12.92], [6.06, 11.95, 13.05], [2.92, 7.61, 13.62], [3.64, 11.02, 15.53], [0.5, 8.54, 16.1], [0.28, 11.93, 16.23], [4.87, 12.5, 16.32], [3.73, 9.36, 16.78], [2.68, 9.68, 18.5], [2.5, 13.09, 18.69], [5.78, 10.78, 19.2], [5.96, 7.37, 19.4], [0.45, 7.69, 21.12], [1.59, 11.37, 21.57], [3.56, 11.93, 21.67], [3.78, 8.51, 21.8], [0.36, 12.85, 22.37], [6.2, 9.44, 24.28], [2.78, 11.92, 24.85], [3.0, 8.52, 24.98], [4.97, 7.96, 25.07], [6.11, 11.1, 25.52], [0.63, 10.83, 27.24], [0.73, 7.56, 27.5], [4.02, 9.73, 28.08], [3.76, 13.18, 28.02], [2.78, 12.21, 29.6], [0.46, 10.39, 32.25], [0.02, 9.14, 30.64], [5.97, 12.37, 30.0], [3.35, 8.71, 33.0], [1.08, 4.55, 45.05], [4.36, 5.81, 45.01], [4.01, 3.22, 42.69], [0.64, 1.99, 42.68], [1.04, 4.57, 40.36], [4.44, 5.76, 40.36], [3.98, 3.23, 38.06], [0.61, 2.04, 38.04], [1.09, 4.65, 35.88], [4.49, 5.69, 35.75], [4.0, 2.98, 33.27], [0.57, 2.31, 33.82], [3.27, 9.09, 45.05], [6.55, 10.35, 45.01], [6.19, 7.76, 42.69], [2.82, 6.54, 42.68], [3.23, 9.11, 40.36], [0.06, 10.31, 40.36], [6.13, 7.8, 38.04], [2.78, 6.58, 38.05], [3.19, 9.15, 35.8], [6.54, 10.35, 35.8], [6.12, 7.77, 33.16], [2.77, 6.34, 33.49], [5.45, 0.0, 45.05], [2.18, 1.26, 45.01], [1.82, 12.31, 42.69], [5.01, 11.08, 42.68], [5.42, 0.02, 40.36], [2.25, 1.22, 40.36], [1.77, 12.31, 38.08], [4.91, 11.11, 38.13], [5.47, 13.62, 35.89], [2.29, 1.12, 35.75], [2.38, 13.07, 32.26], [4.88, 11.14, 33.5]], "relaxed_positions_A": [[6.14, 2.66, 6.79], [2.84, 5.05, 7.35], [2.95, 1.65, 7.37], [4.92, 1.19, 7.59], [6.14, 4.34, 8.06], [0.66, 4.0, 9.77], [0.78, 0.57, 9.93], [4.06, 2.84, 10.45], [3.9, 6.25, 10.65], [2.83, 5.95, 12.38], [1.69, 2.27, 12.83], [6.28, 1.7, 12.92], [6.06, 5.13, 13.05], [2.92, 0.79, 13.62], [3.64, 4.2, 15.53], [0.5, 1.72, 16.1], [0.28, 5.11, 16.23], [4.87, 5.68, 16.32], [3.73, 2.54, 16.78], [2.68, 2.86, 18.5], [2.5, 6.27, 18.69], [5.78, 3.96, 19.2], [5.96, 0.55, 19.4], [0.45, 0.87, 21.12], [1.59, 4.55, 21.57], [3.56, 5.11, 21.67], [3.78, 1.69, 21.8], [0.36, 6.03, 22.37], [6.2, 2.62, 24.28], [2.78, 5.1, 24.85], [3.0, 1.7, 24.98], [4.97, 1.14, 25.07], [6.11, 4.28, 25.52], [0.69, 4.05, 27.24], [0.86, 0.62, 27.5], [4.12, 2.9, 27.96], [4.2, 5.93, 29.7], [4.58, 5.48, 31.71], [2.62, 2.11, 30.66], [0.69, 1.64, 31.36], [1.02, 4.9, 30.45], [5.04, 0.07, 32.92], [6.14, 9.48, 6.79], [2.84, 11.87, 7.35], [2.95, 8.46, 7.37], [4.92, 8.01, 7.59], [6.14, 11.16, 8.06], [0.66, 10.82, 9.77], [0.78, 7.39, 9.93], [4.06, 9.66, 10.45], [3.9, 13.07, 10.65], [2.83, 12.77, 12.38], [1.69, 9.09, 12.83], [6.28, 8.52, 12.92], [6.06, 11.95, 13.05], [2.92, 7.61, 13.62], [3.64, 11.02, 15.53], [0.5, 8.54, 16.1], [0.28, 11.93, 16.23], [4.87, 12.5, 16.32], [3.73, 9.36, 16.78], [2.68, 9.68, 18.5], [2.5, 13.09, 18.69], [5.78, 10.78, 19.2], [5.96, 7.37, 19.4], [0.45, 7.69, 21.12], [1.59, 11.37, 21.57], [3.56, 11.93, 21.67], [3.78, 8.51, 21.8], [0.36, 12.85, 22.37], [6.2, 9.44, 24.28], [2.78, 11.92, 24.85], [3.0, 8.52, 24.98], [4.97, 7.96, 25.07], [6.11, 11.1, 25.52], [0.61, 10.84, 27.25], [0.69, 7.57, 27.63], [3.99, 9.71, 28.12], [3.73, 13.13, 27.96], [2.66, 12.18, 29.52], [0.4, 10.38, 32.25], [-0.02, 9.13, 30.61], [5.88, 12.33, 30.0], [3.32, 8.67, 32.96], [1.14, 4.6, 45.03], [4.43, 5.86, 45.0], [4.07, 3.27, 42.68], [0.7, 2.05, 42.67], [1.11, 4.62, 40.34], [4.5, 5.82, 40.34], [4.05, 3.25, 38.04], [0.69, 2.04, 38.02], [1.13, 4.69, 35.9], [4.52, 5.73, 35.76], [4.07, 2.89, 33.12], [0.73, 2.56, 33.75], [3.33, 9.15, 45.03], [6.61, 10.41, 45.0], [6.26, 7.82, 42.68], [2.89, 6.59, 42.67], [3.29, 9.17, 40.34], [0.12, 10.36, 40.34], [6.19, 7.87, 38.0], [2.85, 6.63, 38.04], [3.21, 9.18, 35.75], [6.6, 10.41, 35.76], [6.1, 7.76, 33.13], [2.78, 6.3, 33.47], [5.52, 0.05, 45.03], [2.24, 1.32, 45.0], [1.88, 12.36, 42.68], [5.07, 11.14, 42.67], [5.48, 0.07, 40.34], [2.31, 1.27, 40.34], [1.82, 12.35, 38.04], [4.99, 11.17, 38.07], [5.6, 13.76, 35.72], [2.36, 1.19, 35.75], [2.26, 13.01, 32.25], [4.82, 11.15, 33.48]], "largest_force_eV_per_A": 0.046}, "notes_on_the_results": {"warnings": ["The joined cell has rearranged, moving an atom of S in Rb₂S₅ by 2.9 Å and an atom of Sr in SrSn by 1.5 Å, and another search could end elsewhere.", "The crystals have begun to react or mix, and the values include that. These atoms have lost at least half of their shortest bonds to their own crystal, and are bonded to the other: 4 S of Rb₂S₅ (from S to Sn) and 2 S of Rb₂S₅ (from S to Sr)."]}, "run_times": ["structure search with the learned potential PET-MAD and D3 (120 atoms): 528 s on 16 vCPUs (AMD EPYC).", "r²SCAN+rVV10 potentials and edges of a bulk crystal in our DFT code (28 atoms): 16 s on 16 vCPUs (AMD EPYC).", "HSE06 band edges of a bulk crystal in our DFT code (28 atoms): 35 s on 60 vCPUs (Intel Xeon).", "r²SCAN+rVV10 relaxation of a slab in our DFT code, 3 runs (36 to 120 atoms): 47 to 585 s each on 16 vCPUs (AMD EPYC, Intel Xeon).", "r²SCAN+rVV10 single point of a slab in our DFT code (120 atoms): 160 s on 60 vCPUs (Intel Xeon).", "r²SCAN+rVV10 single point of a slab in our DFT code, 2 runs (36 to 84 atoms): 63 to 183 s each on 16 vCPUs (AMD EPYC, Intel Xeon)."]}